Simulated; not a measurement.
{"series": "Local modes of O_i–O_i(+2) across hosts", "what_changes": "the host", "about": "These values are gathered from the members' own records, and the series may have further members that aren't given here. A pair of members is compared in the methods that have both. The methods disagree on it if two put it in opposite orders, each by more than any stated margin, and it's otherwise too close to tell if one is within that margin. Signs are counted likewise. A percentage is null where the mean size is within the margin. Agreement between methods doesn't show that they're right.", "quantities": [{"quantity": "the harmonic wavenumber of the highest local vibrational mode of the defect's light atoms and their neighbours, in cm⁻¹", "methods_and_checks": ["Plane-wave PAW DFT in VASP, by finite displacements, in cells of 64 to 224 sites. Each method relaxes the defect itself, on one fixed lattice. A mode counts as local only outside the host's phonon bands, so a defect with none may still vibrate faster than one whose mode lies in a gap between them. Another method's value is for the mode that is highest in r²SCAN, though it may not be that method's own highest. It's r²SCAN's value times their ratio, which may be from a smaller cell or fewer k-points. A small v is a vacancy. For modes of heavier atoms, r²SCAN passed a check against 45 measured lines in semiconductors, with none in an oxide. It found no mode for one. Its harmonic values of the rest were 2.0% off on average and 9% at worst, and its changes between defects in one host were 8% off, with the right sign in 269 of the 270 that were over 3%. HSE06 was about 2% off, and PBEsol and RPBE 3 to 4% too low."], "members": [{"member": "Hf₀.₅Zr₀.₅O₂ in hafnia's polar orthorhombic form, with Hf and Zr in alternate (001) planes", "note": "In r²SCAN it lies 20% above the host's phonon bands. The light atom with the largest share is O (54%), which is nearest to O at 1.46 Å and Hf at 2.12 Å. Its form may be metastable in r²SCAN.", "r²SCAN": 942.0, "HSE06": 1029.0, "PBEsol": 924.0, "RPBE": 907.0}, {"member": "monoclinic HfO₂", "note": "In r²SCAN it lies 8% above the host's phonon bands. The light atom with the largest share is O (50%), which is nearest to O at 1.49 Å and Hf at 2.16 Å.", "r²SCAN": 890.0, "HSE06": 976.0}, {"member": "monoclinic ZrO₂", "note": "In r²SCAN it lies 11% above the host's phonon bands. The light atom with the largest share is O (50%), which is nearest to O at 1.48 Å and Zr at 2.17 Å.", "r²SCAN": 896.0, "HSE06": 982.0, "PBEsol": 887.0, "RPBE": 860.0}, {"member": "polar orthorhombic HfO₂", "note": "In r²SCAN it lies 22% above the host's phonon bands. The light atom with the largest share is O (55%), which is nearest to O at 1.46 Å and Hf at 2.10 Å.", "r²SCAN": 957.0, "HSE06": 1047.0, "PBEsol": 938.0, "RPBE": 923.0}, {"member": "α-Al₂O₃", "note": "In r²SCAN it lies 32% above the host's phonon bands. The light atom with the largest share is O (48%), which is nearest to O at 1.34 Å and Al at 1.79 Å.", "r²SCAN": 1153.0, "HSE06": 1311.0, "PBEsol": 1090.0, "RPBE": 1079.0}, {"member": "β-Ga₂O₃", "note": "In r²SCAN it lies 22% above the host's phonon bands. The light atom with the largest share is O (36%), which is nearest to O at 1.41 Å and O at 1.44 Å.", "r²SCAN": 987.0, "HSE06": 1073.0, "PBEsol": 962.0, "RPBE": 955.0}], "agreement": {"margin": 10.0, "all methods": {"on_each_member's_sign": {"agree": 6, "disagree": 0}, "on_each_pair's_order": {"agree": 14, "disagree": 0, "too_close_to_tell": 1}}, "HSE06 against r²SCAN": {"on_each_member's_sign": {"agree": 6, "disagree": 0}, "on_each_pair's_order": {"agree": 14, "disagree": 0, "too_close_to_tell": 1}, "mean_difference": 98.8, "mean_absolute_difference_as_percent_of_the_mean_size": 10.2, "mean_absolute_difference_in_changes_between_members_as_percent_of_their_mean_size": 23.3}, "PBEsol against r²SCAN": {"on_each_member's_sign": {"agree": 5, "disagree": 0}, "on_each_pair's_order": {"agree": 10, "disagree": 0}, "mean_difference": -26.8, "mean_absolute_difference_as_percent_of_the_mean_size": 2.7, "mean_absolute_difference_in_changes_between_members_as_percent_of_their_mean_size": 20.6}, "RPBE against r²SCAN": {"on_each_member's_sign": {"agree": 5, "disagree": 0}, "on_each_pair's_order": {"agree": 10, "disagree": 0}, "mean_difference": -42.2, "mean_absolute_difference_as_percent_of_the_mean_size": 4.3, "mean_absolute_difference_in_changes_between_members_as_percent_of_their_mean_size": 15.4}}}]}